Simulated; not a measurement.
{"property": "how strain changes a point defect's energies", "host": "β-Ga2O3", "formula": "Ga2O3", "defect": "In on a site of Ga paired with a vacancy of Ga", "symbol": "In_Ga–v_Ga", "method": "Plane-wave PAW DFT, in a supercell of 170 sites with one k-point away from Γ, Gaussian smearing of 0.01 eV and no symmetry, at 0 K and without vibrations, dispersion or spin–orbit coupling. Each charge starts from its own lowest site, structure and spin, which a search of many sites, rebonded shapes and random moves had found in r²SCAN and HSE06, without strain and with an older build. HSE06 relaxed the atoms to 0.005 eV/Å without strain, and to 0.01 at each strain of the series. DD-r²SCAN and r²SCAN each moved the atoms again, without strain. Each method has its own lattice and elastic constants, and its cutoff's middle is 510 eV in HSE06, 570 eV in DD-r²SCAN and 570 eV in r²SCAN. DD-r²SCAN is a dielectric-dependent global hybrid on r²SCAN, whose 26.5% of exact exchange is the inverse of r²SCAN's optical permittivity. G₀W₀ gives only the slope of the host's gap, on r²SCAN's orbitals and lattice and among 4×2×2 k-points, and warned that its gap or screening isn't converged. Each relaxed cell was searched for lower electronic states, with an open shell's net spin held. A strained one starts from the unstrained structure and magnetic order, so another form may come lower under strain. Dipoles come from the stress less the perfect supercell's, averaged over the defect's own symmetry. Charged formation energies have Kumagai and Oba's correction, with r²SCAN's static permittivity and its slope in the strain. Their dipoles take the band edge's own slope, in place of the program's estimated offset.", "known_error": "Against measurements, and as a share of their mean size, HSE06 missed the volumes of 12 dopants in Si, Ge, GaAs and diamond by 20% on average, the pressure shifts of 16 levels in Si, Ge, GaAs and InP by 19%, and the traceless dipoles of 6 defects in Si and diamond by 26%, with every clear sign right. Most of those levels' shifts are largely the band's own. No other host was checked, and so no oxide or nitride.", "definitions": "Strain and stress are positive in tension. The conventional cell's a lies along x and its b in the plane of x and y, and tensors are listed as xx, yy, zz, yz, xz and xy. The elastic dipole is minus the formation energy's slope in the strain, with the atoms' chemical potentials fixed. The relaxation volume is that energy's slope in the pressure, where 1 Å³ is 6.24 meV/GPa. It's the crystal's change of volume at a fixed number of sites. An atom's listed neighbours are only its nearest, and may leave out bonds that are over about a tenth longer. So these volumes and the series leave out the new site that a vacancy's atom may take elsewhere, which its formation volume and enthalpy would include. A charged defect's values depend on where its electrons go, and have the Fermi level tied to the valence band's top unless they name the conduction band. Where a strain splits either edge, dipoles and slopes take its mean, while the series takes the highest valence state and the lowest conduction one. Under biaxial strain the crystal is a film on the named plane with a free face, and under uniaxial stress a bar along the named direction with free sides, both by linear elasticity. The values hold only for the printed form and its copies under the host's symmetry. Any form on an unlike site or along an unlike bond wasn't strained, though it can lie close in energy and have slopes of the other sign.", "notes": ["By the search it can also take the charge -3, 0 and +1, at which it wasn't strained.", "All the methods share a supercell and k-point that needn't have the host's symmetry. Where an unpaired electron has nearly equal orbitals to choose from, that can pick one or turn the dipole."], "host_crystal": {"space_group": "C2/m", "a_b_c_Å": {"HSE06": [12.279, 3.042, 5.808], "DD-r²SCAN": [12.163, 3.017, 5.77], "r²SCAN": [12.256, 3.04, 5.809]}, "β_in_HSE06_degrees": 103.8, "volume_per_atom_Å3": {"HSE06": 10.53, "DD-r²SCAN": 10.28, "r²SCAN": 10.51}, "bulk_modulus_GPa": {"HSE06": 181, "DD-r²SCAN": 197, "r²SCAN": 181}, "elastic_constants_in_HSE06_GPa": {"C11": 246, "C12": 127, "C13": 135, "C15": -19, "C22": 357, "C23": 81, "C25": 14, "C33": 358, "C35": 8, "C44": 52, "C46": 18, "C55": 76, "C66": 99}, "band_gap_eV": {"HSE06": 4.19, "DD-r²SCAN": 5.74, "r²SCAN": 3.02}, "gap_under_pressure_meV_per_GPa": {"HSE06": 46.3, "DD-r²SCAN": 44.7, "r²SCAN": 45.0, "G₀W₀": 53.8}, "dipole_to_add_per_unit_charge_for_the_conduction_band_in_HSE06_eV": [8.4, 7.8, 9.0, 0.0, -0.6, 0.0]}, "states": [{"charge": -1, "net_spin_μB": 2, "structure_in_HSE06": {"point_group_within_0.04_Å": "m", "in_words": "One In has 6 O at 2.08 to 2.23 Å, and lies on a site of Ga, which in the perfect crystal has 6 neighbours at a mean 2.00 Å. One Ga lies between the sites, with 6 O at 1.97 to 2.00 Å. A site of Ga, which in the perfect crystal has 4 neighbours at a mean 1.84 Å, is empty, with 4 O at 1.81 to 1.96 Å from its middle. A site of Ga, which in the perfect crystal has 4 neighbours at a mean 1.84 Å, is empty, with 4 O at 1.79 to 1.98 Å from its middle. The largest moments, in μB, are 0.88 on O and 0.87 on O.", "nearest_atoms_Å": ["In -2.86 0.00 -0.83", "Ga 0.98 0.00 0.30", "O 0.62 -1.44 1.61", "O 0.61 1.44 1.61", "O 1.30 -1.43 -1.03", "O 1.30 1.43 -1.03", "O -0.31 0.01 -3.25", "O 2.18 -0.01 3.77", "O -0.99 0.00 0.13", "O 2.98 0.00 0.47", "O -2.60 -1.68 -2.02", "O -2.61 1.68 -2.03", "O -4.97 0.00 -1.14", "O -3.15 1.62 0.66", "O -3.15 -1.62 0.67"]}, "Bader_charges_and_volumes_in_HSE06": "In +2.02 e and 11.1 Å³; Ga +2.06 e and 6.8 Å³; the perfect host's Ga +2.01 e and 7.7 Å³; the perfect host's O -1.34 e and 12.4 Å³", "elastic_dipole_eV": {"HSE06": [8.1, 0.2, 12.8, 0.0, -3.0, 0.0], "DD-r²SCAN": [8.6, 0.4, 12.4, 0.0, -2.7, 0.0], "r²SCAN": [8.1, 0.0, 10.7, 0.0, -3.1, 0.0]}, "relaxation_volume_Å3": {"HSE06": 6.2, "DD-r²SCAN": 5.8, "r²SCAN": 5.7}, "relaxation_volume_with_the_Fermi_level_at_the_conduction_band_Å3": {"HSE06": -1.2, "DD-r²SCAN": -1.4, "r²SCAN": -1.6}, "slopes_of_the_formation_energy": {"meV_per_%_of_biaxial_strain": {"(0 0 1)": {"HSE06": -2, "DD-r²SCAN": -7, "r²SCAN": -10}}, "meV_per_%_of_strain_under_uniaxial_stress": {"[1 0 0]": {"HSE06": -30, "DD-r²SCAN": -35, "r²SCAN": -35}}}}, {"charge": -2, "net_spin_μB": 1, "structure_in_HSE06": {"point_group_within_0.04_Å": "1", "in_words": "One In has 6 O at 2.08 to 2.23 Å, and lies 0.15 Å from a site of Ga, which in the perfect crystal has 6 neighbours at a mean 2.00 Å. One Ga lies between the sites, with 4 O at 1.87 to 1.92 Å and 2 O at 2.19 to 2.20 Å. One Ga lies between the sites, with 6 O at 1.93 to 2.05 Å. A site of Ga, which in the perfect crystal has 4 neighbours at a mean 1.84 Å, is empty, with 4 O at 1.76 to 1.95 Å from its middle. A site of Ga, which in the perfect crystal has 4 neighbours at a mean 1.84 Å, is empty, with 4 O at 1.79 to 2.02 Å from its middle. A site of Ga, which in the perfect crystal has 4 neighbours at a mean 1.84 Å, is empty, with 4 O at 1.81 to 1.92 Å from its middle. The largest moments, in μB, are 0.87 on O.", "nearest_atoms_Å": ["In -3.65 0.00 0.23", "Ga 0.95 0.01 -1.69", "Ga 0.20 -0.01 1.44", "O 0.51 -1.38 -0.04", "O 0.51 1.38 -0.04", "O 2.65 0.00 -0.92", "O -0.18 1.45 2.63", "O -0.17 -1.48 2.64", "O -0.91 0.01 -2.17", "O 1.13 1.50 -2.88", "O 1.12 -1.50 -2.88", "O 2.17 0.00 1.61", "O 1.36 -0.03 4.83", "O -1.77 -0.01 1.20", "O 3.66 0.00 -4.07", "O -3.40 -1.67 -0.96", "O -3.42 1.68 -0.96", "O -5.77 0.00 -0.08", "O -3.94 -1.62 1.72", "O -3.96 1.62 1.74"]}, "Bader_charges_and_volumes_in_HSE06": "In +2.02 e and 11.1 Å³; Ga +2.01 e and 6.9 Å³; Ga +2.05 e and 6.8 Å³", "elastic_dipole_eV": {"HSE06": [13.2, -3.1, 17.6, 0.3, 0.3, -0.1], "DD-r²SCAN": [13.6, -3.5, 17.3, 0.3, 0.8, -0.1], "r²SCAN": [13.2, -3.0, 15.7, 0.2, 0.8, -0.1]}, "relaxation_volume_Å3": {"HSE06": 8.6, "DD-r²SCAN": 7.8, "r²SCAN": 8.2}, "relaxation_volume_with_the_Fermi_level_at_the_conduction_band_Å3": {"HSE06": -6.2, "DD-r²SCAN": -6.5, "r²SCAN": -6.2}, "slopes_of_the_formation_energy": {"meV_per_%_of_biaxial_strain": {"(0 0 1)": {"HSE06": 5, "DD-r²SCAN": 7, "r²SCAN": -5}}, "meV_per_%_of_strain_under_uniaxial_stress": {"[1 0 0]": {"HSE06": -87, "DD-r²SCAN": -92, "r²SCAN": -92}}}}], "levels": [{"transition": "(-1/-2)", "above_the_valence_band_eV": {"HSE06": 2.04, "DD-r²SCAN": 2.95, "r²SCAN": 1.23}, "growth_of_its_distance_from_the_valence_band_meV_per_GPa": {"HSE06": 15, "DD-r²SCAN": 13, "r²SCAN": 16}, "growth_of_its_distance_from_the_conduction_band_meV_per_GPa": {"HSE06": 31, "DD-r²SCAN": 32, "r²SCAN": 29}}], "agreement_of_the_methods": "Each of the defect's volumes and slopes has 3 methods. Of the 9 that aren't close to zero, they agree on every sign, and their range is a median 10% of the largest size. They agree on the order of the charges' volumes.", "series_in_HSE06": {"hydrostatic_pressure": {"volume_change_%": [-1.5, 0.0, 1.5], "pressure_GPa": [2.8, 0.0, -2.63], "band_gap_eV": [4.316, 4.19, 4.065], "charge_-1": {"change_in_formation_energy_meV": [98, 0, -111], "mean_distance_from_In_to_its_6_nearest_O_Å": [2.133, 2.142, 2.151], "mean_distance_from_an_empty_site_of_Ga_to_its_neighbours_less_any_that_has_left_its_site_Å": [1.857, 1.877, 1.898]}, "charge_-2": {"change_in_formation_energy_meV": [137, 0, -153], "mean_distance_from_In_to_its_6_nearest_O_Å": [2.133, 2.142, 2.15], "mean_distance_from_an_empty_site_of_Ga_to_its_neighbours_less_any_that_has_left_its_site_Å": [1.848, 1.865, 1.882]}, "(-1/-2)_above_the_valence_band_eV": [2.081, 2.041, 1.999]}, "biaxial_strain_on_(0 0 1)": {"strain_%": [-2.0, -1.0, 0.0, 1.0, 2.0], "stress_GPa": [-7.17, -3.62, 0.0, 3.62, 7.17], "volume_change_per_unit_strain": 1.39, "band_gap_eV": [4.386, 4.293, 4.19, 4.038, 3.861], "rise_of_the_valence_top_beyond_its_mean_slope_meV": [-2, -1, 0, 41, 98], "charge_-1": {"change_in_formation_energy_meV": [4, 1, 0, -46, -116], "mean_distance_from_In_to_its_6_nearest_O_Å": [2.123, 2.133, 2.142, 2.151, 2.161], "mean_distance_from_an_empty_site_of_Ga_to_its_neighbours_less_any_that_has_left_its_site_Å": [1.86, 1.868, 1.877, 1.889, 1.899]}, "charge_-2": {"change_in_formation_energy_meV": [-47, -16, 0, -88, -240], "mean_distance_from_In_to_its_6_nearest_O_Å": [2.123, 2.132, 2.142, 2.151, 2.16], "mean_distance_from_an_empty_site_of_Ga_to_its_neighbours_less_any_that_has_left_its_site_Å": [1.844, 1.854, 1.865, 1.876, 1.89]}, "(-1/-2)_above_the_valence_band_eV": [1.99, 2.024, 2.041, 1.999, 1.917]}, "uniaxial_stress_along_[1 0 0]": {"strain_%": [-1.0, 0.0, 1.0], "stress_GPa": [-1.6, 0.0, 1.59], "volume_change_per_unit_strain": 0.39, "band_gap_eV": [4.221, 4.19, 4.157], "charge_-1": {"change_in_formation_energy_meV": [33, 0, -32], "mean_distance_from_In_to_its_6_nearest_O_Å": [2.14, 2.142, 2.143], "mean_distance_from_an_empty_site_of_Ga_to_its_neighbours_less_any_that_has_left_its_site_Å": [1.877, 1.877, 1.878]}, "charge_-2": {"change_in_formation_energy_meV": [88, 0, -94], "mean_distance_from_In_to_its_6_nearest_O_Å": [2.14, 2.142, 2.143], "mean_distance_from_an_empty_site_of_Ga_to_its_neighbours_less_any_that_has_left_its_site_Å": [1.863, 1.865, 1.866]}, "(-1/-2)_above_the_valence_band_eV": [2.096, 2.041, 1.979]}}, "run_times": ["HSE06 relaxation and search for lower states of the perfect supercell, in the DFT code (170 atoms): 29 s on one H200.", "HSE06 relaxation and search for lower states, in the DFT code, 2 runs (169 atoms): 45 to 52 s each on one H100.", "HSE06 relaxations and searches for lower states under strain of the perfect supercell, in the DFT code, 2 runs (170 atoms): 53 to 57 s each on one H200.", "HSE06 relaxations and searches for lower states under strain of the perfect supercell, in the DFT code (170 atoms): 91 s on one H100.", "HSE06 relaxations and searches for lower states under strain, in the DFT code, 2 runs (169 atoms): 260 to 336 s each on one H100.", "DD-r²SCAN relaxation and search for lower states of the perfect supercell, in the DFT code (170 atoms): 42 s on one H200.", "DD-r²SCAN relaxation and search for lower states, in the DFT code, 2 runs (169 atoms): 65 to 67 s each on one H100.", "r²SCAN relaxation and search for lower states of the perfect supercell, in the DFT code (170 atoms): 139 s on 8 vCPUs (AMD EPYC).", "r²SCAN relaxation and search for lower states, in the DFT code, 2 runs (169 atoms): 309 to 407 s each on 8 vCPUs (AMD EPYC)."]}